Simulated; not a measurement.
{"material": "Fd-3m Ge(111) on Pnma YF₃(101)", "family": "junctions of semiconductors and insulators", "design": {"substrate": "YF3", "film": "Ge", "fit": 1}, "method": "One abrupt interface between two stoichiometric slabs in vacuum, at 0 K, with the film strained to the substrate. Indices are on the axes of each space group's standard setting. Each crystal was relaxed beforehand in r²SCAN+rVV10 in VASP. The learned potential PET-MAD ranked its faces and endings, and with D3 chose the arrangement, and but for magnetic metals and some other magnets set the film's thinning and inner displacements and each slab's far face, which DFT holds as they are. r²SCAN+rVV10 in our DFT code (PAW, 480 eV, dipole correction) relaxed up to 6 Å on each side of the interface, and the same atoms of each slab alone, for up to three pairs of endings. The values are those of the pair with the highest work of separation less the cost of its two cuts, which is the potential's less what the bare slabs gain in DFT. Band edges are those of the unstrained bulk crystals in HSE06, plus any spin–orbit shift from r²SCAN in VASP, lined up by the atoms' potentials in each slab's middle, and followed to the interface along any field there.", "check_against_measurements": {"summary": "The valence offsets were compared with published measurements on 103 pairs, whatever face was measured, and the conduction offsets on 40, many of them derived from measured gaps. They were 0.91 and 0.93 eV off (root mean square). Half of the valence offsets were within 0.38 eV, but 19 missed by over 1 eV, and the worst by 3.9 eV. Sorted afterwards, those with a face that is said to be made neutral by a partly filled plane, or with a warning of a field, did no better than predicting no change, and those with a gap of over 6 eV were about 1.2 eV off. The work and the dipole are unchecked. About a fifth of the library was added after this comparison: most of its magnets, ordered alloys and semimetals, every crystal of over 24 atoms, and those with Pr, Nd or a noble gas.", "properties": {"valence offset": {"bar": "missed, with a mean error in a change of 0.92 eV, against a bar of 0.35 and 1.76 for predicting no change", "least_change_taken_as_resolved": "0.95 eV"}, "conduction offset": {"bar": "missed, with a mean error in a change of 0.70 eV, against a bar of 0.35 and 1.42 for predicting no change", "least_change_taken_as_resolved": "0.95 eV"}}}, "known_limit": "Our DFT code often warns that a k-mesh, which is shifted off Γ, lacks the crystal's symmetry. For 107 bulk crystals with that warning, the HSE06 gaps were within 0.1 eV of VASP's. Its effect on the slabs is untested.", "warnings": ["Nothing tests how far the two crystals would react in time, or whether this interface could be grown. Other faces, endings or oxygen contents can give very different values."], "caution": "Some of these results are doubtful; see the notes after them.", "substrate": {"formula": "YF3", "space_group": "Pnma", "lattice_lengths_A": [6.37, 6.835, 4.34], "face": "(101)", "cells_in_the_ending": 1, "outer_planes_before_relaxing": "F, F at 0.6 Å, F₂ at 1.0 Å, Y at 1.3 Å (the cut goes through a plane of F₂, and leaves it partly filled, with F)", "on_the_relaxed_bare_face": "each element's outermost atom lies at a depth of 0.0 Å for F and 1.3 Å for Y", "hse06_gap_eV": 10.31, "r2scan_rvv10_gap_without_spin_orbit_coupling_eV": 8.72, "spin_orbit_coupling_included": true, "bare_ionisation_energy_eV": 10.91, "bare_electron_affinity_eV": 0.59}, "film": {"formula": "Ge", "space_group": "Fd-3m", "lattice_lengths_A": [5.658, 5.658, 5.658], "face": "(111)", "cells_in_the_ending": 1, "outer_planes_before_relaxing": "Ge, Ge at 0.8 Å", "note": "The lattice lengths are the unstrained crystal's, and the bare levels the strained film's.", "hse06_gap_eV": 0.67, "r2scan_rvv10_gap_without_spin_orbit_coupling_eV": 0.44, "spin_orbit_coupling_included": true, "bare_ionisation_energy_eV": 4.78, "bare_electron_affinity_eV": 4.11}, "fit": "4 cells of Ge(111) on 1 of YF₃(101), with [1-21] along [010], in 52.7 Å² and 156 atoms; the film is strained by −1.4% and −3.7% in the plane and +1.5% along its normal", "values": {"valence_offset_eV": 6.79, "conduction_offset_eV": -2.85, "work_of_separation_J_per_m2": 0.52, "shortest_distance_across_A": 1.91, "interface_dipole_eV": 0.67, "alignment": "straddling (type I), with the lower conduction edge in Ge and the higher valence edge in Ge"}, "standard_errors": {}, "definitions": {"valence_offset_eV": "The film's valence edge less the substrate's.", "conduction_offset_eV": "The film's conduction edge less the substrate's.", "work_of_separation_J_per_m2": "The energy to part the interface into two relaxed slabs, with the film still strained.", "shortest_distance_across_A": "The shortest distance between an atom of the substrate and one of the film.", "interface_dipole_eV": "How far joining raises the film's levels against the substrate's, from where a common vacuum level puts them."}, "search": ["the learned potential PET-MAD, with D3's dispersion, relaxed 32 placings, and has a work of separation of 0.52 J/m² for this one", "YF₃ ends, before relaxing and in one cell of its face, in F, F at 0.6 Å, F₂ at 1.0 Å, Y at 1.3 Å (the cut goes through a plane of F₂, and leaves it partly filled, with F)", "Ge ends, before relaxing and in one cell of its face, in Ge, Ge at 0.8 Å", "the far face of Ge, away from the interface, is capped with hydrogen, which the count of atoms includes"], "other_endings": [], "bonding": "shortest distance across 1.91 Å (Ge–F, the film's atom first); contacts within 1.17 times their covalent radii and 0.7 Å of both atoms' shortest: Ge–F 1.9 per nm² at 1.91 Å, Ge–Y 1.9 per nm² at 2.97 Å", "structure": {"cell_A": [[6.835, 0.0, 0.0], [0.0, 7.708, 0.0], [0.0, 0.0, 60.48]], "symbols": "F F F F Y Y F F F F Y Y F F F F F F F F Y Y F F F F Y Y F F F F F F F F Y Y F F F F Y Y F F F F F F F F Y Y F F F F Y Y F F F F F F F F Y Y F F F F Y Y F F F F F F F F Y Y F F F F Y Y F F F F Ge Ge Ge Ge Ge Ge Ge Ge Ge Ge Ge Ge Ge Ge H Ge Ge Ge Ge Ge Ge Ge Ge Ge Ge Ge Ge Ge Ge H Ge Ge Ge Ge Ge Ge Ge Ge Ge Ge Ge Ge Ge Ge H Ge Ge Ge Ge Ge Ge Ge Ge Ge Ge Ge Ge Ge Ge H", "substrate_atoms": 96, "positions_from_the_learned_potential_A": [[1.71, 5.77, 7.23], [1.71, 2.04, 7.77], [3.79, 0.32, 7.99], [6.47, 0.32, 7.99], [1.71, 4.05, 8.57], [1.71, 7.63, 8.67], [3.89, 3.42, 8.79], [6.36, 3.42, 8.79], [3.09, 5.75, 9.35], [0.33, 5.75, 9.35], [5.13, 1.41, 9.34], [5.13, 4.99, 9.96], [2.98, 1.25, 10.18], [0.44, 1.25, 10.18], [5.13, 7.21, 10.57], [1.71, 3.67, 10.76], [5.13, 2.98, 11.13], [1.71, 7.03, 11.46], [3.86, 5.31, 11.79], [6.39, 5.31, 11.8], [1.71, 1.48, 12.06], [1.71, 5.08, 12.57], [3.86, 0.91, 12.6], [6.39, 0.91, 12.6], [2.99, 3.23, 12.97], [0.43, 3.23, 12.97], [5.13, 6.76, 13.04], [5.13, 2.6, 13.49], [2.99, 6.51, 13.81], [0.43, 6.51, 13.81], [5.13, 4.8, 14.21], [1.71, 1.16, 14.36], [5.13, 0.53, 14.82], [1.71, 4.6, 14.97], [3.85, 2.89, 15.36], [6.4, 2.89, 15.36], [1.71, 6.79, 15.69], [1.71, 2.63, 16.14], [3.85, 6.17, 16.21], [6.4, 6.17, 16.21], [2.99, 0.78, 16.56], [0.43, 0.78, 16.56], [5.13, 4.32, 16.63], [5.13, 0.16, 17.08], [2.99, 4.06, 17.4], [0.43, 4.06, 17.4], [5.13, 2.35, 17.8], [1.71, 6.43, 17.95], [5.13, 5.79, 18.41], [1.71, 2.16, 18.56], [3.85, 0.45, 18.95], [6.4, 0.45, 18.95], [1.71, 4.35, 19.28], [1.71, 0.19, 19.72], [3.85, 3.72, 19.8], [6.4, 3.72, 19.8], [2.99, 6.05, 20.14], [0.43, 6.05, 20.14], [5.13, 1.88, 20.21], [5.13, 5.42, 20.66], [2.99, 1.62, 20.99], [0.43, 1.62, 20.99], [5.13, 7.62, 21.38], [1.71, 3.98, 21.53], [5.13, 3.35, 21.99], [1.71, 7.42, 22.14], [3.85, 5.71, 22.54], [6.4, 5.71, 22.54], [1.71, 1.91, 22.86], [1.71, 5.47, 23.29], [3.84, 1.29, 23.41], [6.41, 1.29, 23.41], [2.97, 3.62, 23.74], [0.45, 3.62, 23.74], [5.13, 7.14, 23.77], [5.13, 3.03, 24.21], [3.0, 6.87, 24.64], [0.42, 6.87, 24.64], [5.13, 5.2, 25.02], [1.71, 1.47, 25.21], [5.13, 0.81, 25.57], [1.71, 5.02, 25.8], [3.85, 3.18, 26.07], [6.4, 3.17, 26.07], [1.71, 7.19, 26.48], [1.71, 3.07, 26.93], [3.8, 6.53, 27.24], [6.45, 6.54, 27.24], [2.95, 1.15, 27.53], [0.48, 1.15, 27.55], [5.13, 4.57, 27.43], [5.13, 0.64, 27.75], [3.04, 4.18, 28.22], [0.38, 4.2, 28.2], [5.15, 2.63, 28.46], [5.1, 5.37, 29.51], [0.41, 0.94, 51.71], [1.56, 6.72, 50.88], [1.56, 6.71, 48.44], [6.13, 6.71, 47.58], [6.13, 6.71, 45.13], [0.45, 0.93, 44.26], [0.43, 0.93, 41.81], [1.59, 6.71, 40.95], [1.57, 6.71, 38.5], [6.14, 6.71, 37.63], [6.16, 6.72, 35.2], [0.47, 0.92, 34.26], [0.43, 0.74, 31.77], [1.7, 6.69, 30.58], [0.41, 0.94, 53.25], [0.41, 4.79, 51.71], [1.56, 2.86, 50.88], [1.56, 2.86, 48.44], [6.13, 2.86, 47.58], [6.13, 2.86, 45.13], [0.45, 4.78, 44.26], [0.43, 4.78, 41.81], [1.59, 2.86, 40.95], [1.57, 2.86, 38.5], [6.14, 2.86, 37.63], [6.15, 2.85, 35.17], [0.48, 4.79, 34.31], [0.58, 4.9, 31.84], [1.58, 2.79, 31.28], [0.41, 4.79, 53.25], [3.82, 2.86, 51.71], [4.98, 0.94, 50.88], [4.97, 0.93, 48.44], [2.71, 0.93, 47.58], [2.71, 0.93, 45.13], [3.86, 2.86, 44.26], [3.85, 2.86, 41.81], [5.0, 0.93, 40.95], [4.99, 0.93, 38.5], [2.73, 0.93, 37.63], [2.72, 0.95, 35.19], [3.9, 2.85, 34.24], [3.94, 2.69, 31.73], [5.01, 0.72, 30.79], [3.83, 2.87, 53.25], [3.82, 6.72, 51.71], [4.98, 4.79, 50.88], [4.97, 4.79, 48.44], [2.71, 4.78, 47.58], [2.71, 4.78, 45.13], [3.86, 6.71, 44.26], [3.85, 6.71, 41.81], [5.0, 4.78, 40.95], [4.99, 4.78, 38.5], [2.73, 4.78, 37.63], [2.73, 4.76, 35.19], [3.87, 6.72, 34.4], [3.73, 6.77, 32.0], [5.03, 4.85, 31.31], [3.83, 6.72, 53.25]], "relaxed_positions_A": [[1.71, 5.77, 7.23], [1.71, 2.04, 7.77], [3.79, 0.32, 7.99], [6.47, 0.32, 7.99], [1.71, 4.05, 8.57], [1.71, 7.63, 8.67], [3.89, 3.42, 8.79], [6.36, 3.42, 8.79], [3.09, 5.75, 9.35], [0.33, 5.75, 9.35], [5.13, 1.41, 9.34], [5.13, 4.99, 9.96], [2.98, 1.25, 10.18], [0.44, 1.25, 10.18], [5.13, 7.21, 10.57], [1.71, 3.67, 10.76], [5.13, 2.98, 11.13], [1.71, 7.03, 11.46], [3.86, 5.31, 11.79], [6.39, 5.31, 11.8], [1.71, 1.48, 12.06], [1.71, 5.08, 12.57], [3.86, 0.91, 12.6], [6.39, 0.91, 12.6], [2.99, 3.23, 12.97], [0.43, 3.23, 12.97], [5.13, 6.76, 13.04], [5.13, 2.6, 13.49], [2.99, 6.51, 13.81], [0.43, 6.51, 13.81], [5.13, 4.8, 14.21], [1.71, 1.16, 14.36], [5.13, 0.53, 14.82], [1.71, 4.6, 14.97], [3.85, 2.89, 15.36], [6.4, 2.89, 15.36], [1.71, 6.79, 15.69], [1.71, 2.63, 16.14], [3.85, 6.17, 16.21], [6.4, 6.17, 16.21], [2.99, 0.78, 16.56], [0.43, 0.78, 16.56], [5.13, 4.32, 16.63], [5.13, 0.16, 17.08], [2.99, 4.06, 17.4], [0.43, 4.06, 17.4], [5.13, 2.35, 17.8], [1.71, 6.43, 17.95], [5.13, 5.79, 18.41], [1.71, 2.16, 18.56], [3.85, 0.45, 18.95], [6.4, 0.45, 18.95], [1.71, 4.35, 19.28], [1.71, 0.19, 19.72], [3.85, 3.72, 19.8], [6.4, 3.72, 19.8], [2.99, 6.05, 20.14], [0.43, 6.05, 20.14], [5.13, 1.88, 20.21], [5.13, 5.42, 20.66], [2.99, 1.62, 20.99], [0.43, 1.62, 20.99], [5.13, 7.62, 21.38], [1.71, 3.98, 21.53], [5.13, 3.35, 21.99], [1.71, 7.42, 22.14], [3.85, 5.71, 22.54], [6.4, 5.71, 22.54], [1.71, 1.91, 22.86], [1.71, 5.46, 23.33], [3.84, 1.27, 23.38], [6.41, 1.27, 23.39], [2.97, 3.6, 23.71], [0.44, 3.6, 23.71], [5.13, 7.12, 23.8], [5.13, 2.98, 24.23], [3.0, 6.86, 24.63], [0.42, 6.86, 24.64], [5.12, 5.17, 24.98], [1.71, 1.46, 25.18], [5.12, 0.81, 25.57], [1.71, 5.0, 25.76], [3.84, 3.17, 26.03], [6.41, 3.17, 26.03], [1.71, 7.17, 26.5], [1.71, 3.04, 26.92], [3.8, 6.5, 27.19], [6.44, 6.5, 27.19], [2.95, 1.13, 27.5], [0.47, 1.12, 27.5], [5.12, 4.54, 27.41], [5.12, 0.57, 27.81], [3.04, 4.15, 28.19], [0.38, 4.17, 28.18], [5.15, 2.6, 28.35], [5.1, 5.39, 29.43], [0.44, 0.99, 51.6], [1.6, 6.77, 50.77], [1.59, 6.77, 48.33], [6.16, 6.77, 47.47], [6.16, 6.77, 45.02], [0.48, 0.99, 44.15], [0.47, 0.99, 41.7], [1.62, 6.77, 40.84], [1.61, 6.77, 38.39], [6.18, 6.77, 37.52], [6.17, 6.79, 35.07], [0.51, 1.0, 34.19], [0.45, 0.74, 31.7], [1.71, 6.74, 30.44], [0.44, 0.99, 53.14], [0.44, 4.85, 51.6], [1.6, 2.92, 50.77], [1.59, 2.91, 48.33], [6.16, 2.91, 47.47], [6.16, 2.91, 45.02], [0.48, 4.84, 44.15], [0.47, 4.84, 41.7], [1.62, 2.91, 40.84], [1.61, 2.91, 38.39], [6.18, 2.91, 37.52], [6.19, 2.92, 35.06], [0.51, 4.86, 34.22], [0.56, 4.99, 31.73], [1.56, 2.84, 31.4], [0.44, 4.85, 53.14], [3.86, 2.92, 51.6], [5.02, 0.99, 50.77], [5.01, 0.99, 48.33], [2.75, 0.99, 47.47], [2.74, 0.99, 45.02], [3.9, 2.91, 44.15], [3.88, 2.91, 41.7], [5.04, 0.99, 40.84], [5.02, 0.99, 38.39], [2.76, 0.99, 37.52], [2.76, 1.01, 35.1], [3.92, 2.9, 34.18], [3.96, 2.74, 31.66], [5.04, 0.76, 30.76], [3.86, 2.92, 53.14], [3.86, 6.77, 51.6], [5.02, 4.84, 50.77], [5.01, 4.84, 48.33], [2.75, 4.84, 47.47], [2.74, 4.84, 45.02], [3.9, 6.77, 44.15], [3.88, 6.77, 41.7], [5.04, 4.84, 40.84], [5.02, 4.84, 38.39], [2.76, 4.84, 37.52], [2.77, 4.81, 35.09], [3.88, 6.77, 34.29], [3.71, 6.82, 31.89], [5.01, 4.9, 31.28], [3.86, 6.78, 53.14]], "largest_force_eV_per_A": 0.041}, "notes_on_the_results": {"warnings": ["YF₃'s bare levels, and so the dipole, are those of its partly filled plane, and may be far from a real surface's. So may the line-up, where the crystals hardly bond.", "Alone, the slab of Ge has states deep in its gap, as a face that isn't fully reconstructed does. Its bare levels, the dipole and the work may therefore be far from a real surface's, and so may the line-up where the crystals hardly bond.", "The crystals have begun to react or mix, and the values include that. These atoms have lost at least half of their shortest bonds to their own crystal, and are bonded to the other: 1 F of YF₃ (from Y to Ge)."]}, "run_times": ["structure search with the learned potential PET-MAD and D3 (156 atoms): 297 s on 16 vCPUs (Intel Xeon).", "r²SCAN+rVV10 potentials and edges of a bulk crystal in our DFT code, 2 runs (2 to 16 atoms): 3 to 5 s each on 16 vCPUs (AMD EPYC).", "HSE06 band edges of a bulk crystal in our DFT code, 2 runs (2 to 16 atoms): 4 to 9 s each on 16 vCPUs (AMD EPYC, Intel Xeon).", "r²SCAN+rVV10 relaxation of a slab in our DFT code, 3 runs (60 to 156 atoms): 38 to 349 s each on 16 vCPUs (AMD EPYC).", "r²SCAN+rVV10 single point of a slab in our DFT code, 3 runs (60 to 156 atoms): 42 to 278 s each on 16 vCPUs (AMD EPYC)."]}